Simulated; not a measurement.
{"formula": "Mn6Ge5", "space_group": "C2/m", "property": "Bader charges", "method": {"name": "r²SCAN, with Bader's analysis of the density", "program": "our DFT code", "known_error": "In our tests on over 100 crystals, our DFT code's and VASP's mean charges of an element differed by 0.01 e in the median, and by about 0.3 e at most, in perchlorates, where our DFT code's match a calculation with all the electrons."}, "notes": ["Sites are numbered by element in the order of the structure's list, and are given only where an element's atoms differ by 0.05 e or more.", "A Bader charge is not an oxidation state: in a salt it's usually smaller, and in an alloy it also counts how the atoms share the space.", "Our own script averages the atoms' charges, and gives any maximum of the density on a bond between two like atoms of a non-metal or metalloid to those atoms.", "Electrons between the atoms, as in an electride, count as an atom's unless the density has a maximum there.", "The remaining notes are on the crystal's structure and ground state.", "r²SCAN can give a metal moments that are too large, or that the real one lacks, and can choose the wrong order.", "r²SCAN's large moments on Mn made several metals' volumes over 5% too large in our tests."], "caution": "The crystal's structure or ground state is in some doubt; see the notes after the results.", "structure": {"cell": {"a": 10.334, "b": 8.024, "c": 8.304, "beta": 107.96}, "sites": [["Mn", "4e", 0.25, 0.25, 0], ["Mn", "4g", 0, 0.2614, 0], ["Mn", "4i", 0.0642, 0, 0.7674], ["Mn", "4i", 0.3835, 0, 0.5035], ["Mn", "8j", 0.2016, 0.2458, 0.3212], ["Ge", "4i", 0.1402, 0, 0.5047], ["Ge", "4i", 0.1429, 0, 0.0963], ["Ge", "4i", 0.3459, 0, 0.8961], ["Ge", "8j", 0.0572, 0.3104, 0.7186]], "relaxed_in": "r²SCAN", "starting_structure": "a guess, made by putting other elements into another crystal's structure, and relaxing or resizing it with learned potentials"}, "values": {"mean_charges_e": {"Mn": 0.48, "Ge": -0.58}, "charges_of_unlike_sites_e": {"Mn1": 0.4, "Mn2": 0.39, "Mn3": 0.57, "Mn4": 0.4, "Mn5": 0.58, "Ge1": -0.57, "Ge2": -0.69, "Ge3": -0.52, "Ge4": -0.57}, "mean_basin_volumes_Å3": {"Mn": 12.0, "Ge": 18.4}}, "ground_state": {"method": "r²SCAN", "program": "our DFT code", "energy_above_hull_meV_per_atom": 64, "magnetic_order": "ferrimagnetic", "kind_of_order_is_decided_in_this_method": false}, "notes_on_the_results": {"notes": ["The remaining notes are on the crystal's structure and ground state.", "The magnetic order is undecided, since the lowest states are too close to rank with confidence."]}, "run_times": {"this_property": ["Our DFT code, r²SCAN single point with Bader charges (22 atoms, 360 k-points, spin-polarised): 2.9 min on 16 vCPUs (AMD EPYC)."]}}